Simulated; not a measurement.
{"material": "Pnma Tl₂BeF₄(001) on P2₁/c LaTaO₄(100)", "family": "junctions of semiconductors and insulators", "design": {"substrate": "LaTaO4", "film": "Tl2BeF4", "fit": 1}, "method": "One abrupt interface between two stoichiometric slabs in vacuum, at 0 K, with the film strained to the substrate. Indices are on the axes of each space group's standard setting. Each crystal was relaxed beforehand in r²SCAN+rVV10 in VASP. The learned potential PET-MAD ranked its faces and endings, and with D3 chose the arrangement, and but for magnetic metals and some other magnets set the film's thinning and inner displacements and each slab's far face, which DFT holds as they are. r²SCAN+rVV10 in our DFT code (PAW, 480 eV, dipole correction) relaxed up to 6 Å on each side of the interface, and the same atoms of each slab alone, for up to three pairs of endings. The values are those of the pair with the highest work of separation less the cost of its two cuts, which is the potential's less what the bare slabs gain in DFT. Band edges are those of the unstrained bulk crystals in HSE06, plus any spin–orbit shift from r²SCAN in VASP, lined up by the atoms' potentials in each slab's middle, and followed to the interface along any field there.", "check_against_measurements": {"summary": "The valence offsets were compared with published measurements on 103 pairs, whatever face was measured, and the conduction offsets on 40, many of them derived from measured gaps. They were 0.91 and 0.93 eV off (root mean square). Half of the valence offsets were within 0.38 eV, but 19 missed by over 1 eV, and the worst by 3.9 eV. Sorted afterwards, those with a face that is said to be made neutral by a partly filled plane, or with a warning of a field, did no better than predicting no change, and those with a gap of over 6 eV were about 1.2 eV off. The work and the dipole are unchecked. About a fifth of the library was added after this comparison: most of its magnets, ordered alloys and semimetals, every crystal of over 24 atoms, and those with Pr, Nd or a noble gas.", "properties": {"valence offset": {"bar": "missed, with a mean error in a change of 0.92 eV, against a bar of 0.35 and 1.76 for predicting no change", "least_change_taken_as_resolved": "0.95 eV"}, "conduction offset": {"bar": "missed, with a mean error in a change of 0.70 eV, against a bar of 0.35 and 1.42 for predicting no change", "least_change_taken_as_resolved": "0.95 eV"}}}, "warnings": ["Only those faces of Tl₂BeF₄ that have small cells were tried, so it may have one of lower energy.", "Nothing tests how far the two crystals would react in time, or whether this interface could be grown. Other faces, endings or oxygen contents can give very different values."], "substrate": {"formula": "LaTaO4", "space_group": "P2_1/c", "lattice_lengths_A": [7.617, 5.561, 7.799], "face": "(100)", "cells_in_the_ending": 1, "outer_planes_before_relaxing": "La₂O₂, O₂ at 0.3 Å, Ta₂O₂ at 1.6 Å, O₂ at 2.5 Å", "on_the_relaxed_bare_face": "each element's outermost atom lies at a depth of 0.0 Å for O, 0.6 Å for La and 1.4 Å for Ta", "hse06_gap_eV": 5.0, "r2scan_rvv10_gap_without_spin_orbit_coupling_eV": 3.98, "spin_orbit_coupling_included": true, "bare_ionisation_energy_eV": 7.08, "bare_electron_affinity_eV": 2.08}, "film": {"formula": "Tl2BeF4", "space_group": "Pnma", "lattice_lengths_A": [7.598, 5.732, 10.187], "face": "(001)", "cells_in_the_ending": 1, "outer_planes_before_relaxing": "Tl, F₂ at 0.4 Å, TlBeF₂ at 1.1 Å, TlBeF₂ at 2.8 Å", "on_the_relaxed_bare_face": "each element's outermost atom lies at a depth of 0.0 Å for Tl, 0.7 Å for F and 1.3 Å for Be", "note": "The lattice lengths are the unstrained crystal's, and the bare levels the strained film's.", "hse06_gap_eV": 5.07, "r2scan_rvv10_gap_without_spin_orbit_coupling_eV": 4.61, "spin_orbit_coupling_included": true, "bare_ionisation_energy_eV": 6.95, "bare_electron_affinity_eV": 1.88}, "fit": "1 cell of Tl₂BeF₄(001) on 1 of LaTaO₄(100), with [010] along [010], in 43.4 Å² and 128 atoms; the film is strained by +2.6% and −3.0% in the plane and +0.2% along its normal", "values": {"valence_offset_eV": -0.19, "conduction_offset_eV": -0.12, "work_of_separation_J_per_m2": 0.66, "shortest_distance_across_A": 2.52, "interface_dipole_eV": -0.31, "alignment": "between types I and II, as the two conduction edges are nearly level"}, "standard_errors": {}, "definitions": {"valence_offset_eV": "The film's valence edge less the substrate's.", "conduction_offset_eV": "The film's conduction edge less the substrate's.", "work_of_separation_J_per_m2": "The energy to part the interface into two relaxed slabs, with the film still strained.", "shortest_distance_across_A": "The shortest distance between an atom of the substrate and one of the film.", "interface_dipole_eV": "How far joining raises the film's levels against the substrate's, from where a common vacuum level puts them."}, "search": ["the learned potential PET-MAD, with D3's dispersion, relaxed 32 placings, and has a work of separation of 0.70 J/m² for this one", "LaTaO₄ ends, before relaxing and in one cell of its face, in La₂O₂, O₂ at 0.3 Å, Ta₂O₂ at 1.6 Å, O₂ at 2.5 Å", "Tl₂BeF₄ ends, before relaxing and in one cell of its face, in Tl, F₂ at 0.4 Å, TlBeF₂ at 1.1 Å, TlBeF₂ at 2.8 Å"], "other_endings": [], "bonding": "shortest distance across 2.52 Å (F–La, the film's atom first); contacts within 1.17 times their covalent radii and 0.7 Å of both atoms' shortest: F–La 4.6 per nm² at 2.52–2.56 Å, Be–La 2.3 per nm² at 3.15 Å", "structure": {"cell_A": [[5.561, 0.0, 0.0], [0.0, 7.799, 0.0], [0.0, 0.0, 56.0]], "symbols": "O O La La O O Ta Ta O O O O O O O O Ta Ta O O La La O O O O La La O O Ta Ta O O O O O O O O Ta Ta O O La La O O O O La La O O Ta Ta O O O O O O O O Ta Ta O O La La O O Tl F F Tl F Be F F Be F Tl F F Tl Tl F F Tl F Be F F Be F Tl F F Tl Tl F F Tl F Be F F Be F Tl F F Tl Tl F F Tl F Be F F Be F Tl F F Tl", "substrate_atoms": 72, "positions_from_the_learned_potential_A": [[0.04, 1.83, 7.01], [2.74, 5.72, 7.01], [4.11, 3.58, 7.63], [4.24, 7.48, 7.63], [2.84, 1.55, 7.33], [5.5, 5.45, 7.33], [1.31, 1.71, 8.44], [1.47, 5.61, 8.44], [0.97, 7.57, 8.53], [1.81, 3.67, 8.54], [3.23, 6.16, 9.46], [5.11, 2.25, 9.46], [2.34, 1.47, 10.17], [0.44, 5.38, 10.17], [4.64, 0.03, 11.06], [3.71, 3.93, 11.07], [4.27, 5.82, 11.08], [4.07, 1.92, 11.08], [2.84, 6.1, 12.34], [5.51, 2.2, 12.34], [1.51, 4.0, 12.39], [1.27, 0.1, 12.39], [5.47, 5.78, 12.69], [2.87, 1.88, 12.69], [0.09, 0.25, 14.44], [2.69, 4.15, 14.44], [4.05, 2.03, 14.73], [4.29, 5.93, 14.73], [2.73, 7.74, 14.78], [0.06, 3.84, 14.78], [1.3, 0.18, 16.04], [1.48, 4.08, 16.04], [0.92, 6.01, 16.05], [1.86, 2.11, 16.05], [3.25, 4.61, 16.89], [5.09, 0.71, 16.89], [2.31, 7.71, 17.7], [0.47, 3.81, 17.7], [4.64, 6.32, 18.54], [3.7, 2.42, 18.54], [4.26, 4.35, 18.55], [4.08, 0.45, 18.55], [2.84, 4.59, 19.81], [5.51, 0.69, 19.81], [1.51, 2.49, 19.86], [1.27, 6.39, 19.86], [5.47, 4.27, 20.15], [2.87, 0.37, 20.15], [0.09, 6.54, 21.9], [2.69, 2.64, 21.9], [4.05, 0.52, 22.2], [4.29, 4.42, 22.2], [2.73, 6.23, 22.25], [0.06, 2.33, 22.25], [1.3, 6.49, 23.49], [1.48, 2.54, 23.56], [0.91, 4.51, 23.61], [1.84, 0.6, 23.48], [3.13, 3.01, 24.53], [5.12, 6.95, 24.38], [2.44, 6.21, 25.03], [0.41, 2.28, 25.15], [4.55, 4.67, 26.05], [3.71, 0.79, 26.22], [4.27, 2.71, 26.25], [4.15, 6.67, 26.11], [2.76, 2.95, 27.4], [0.17, 6.76, 27.15], [1.59, 0.83, 27.58], [1.4, 4.67, 26.56], [5.55, 2.68, 27.64], [2.9, 6.37, 27.55], [4.44, 2.42, 48.99], [2.94, 4.45, 48.27], [0.37, 4.46, 48.28], [1.66, 7.07, 48.05], [1.64, 2.3, 47.84], [1.65, 3.84, 47.67], [4.43, 7.75, 47.89], [1.65, 4.26, 46.15], [4.43, 0.24, 46.37], [4.43, 1.77, 46.14], [4.43, 4.74, 45.95], [3.17, 7.37, 45.74], [0.13, 7.37, 45.74], [1.65, 1.86, 45.07], [1.66, 5.86, 43.77], [3.17, 3.51, 43.32], [0.14, 3.51, 43.32], [4.44, 0.8, 42.79], [4.44, 5.63, 42.79], [4.43, 4.1, 42.66], [1.65, 0.5, 42.52], [4.43, 3.66, 41.16], [1.65, 0.06, 41.02], [1.65, 6.33, 40.9], [1.65, 3.36, 40.89], [2.92, 0.66, 40.36], [0.38, 0.65, 40.36], [4.43, 6.1, 39.91], [4.43, 2.19, 38.67], [2.92, 4.54, 38.22], [0.38, 4.55, 38.22], [1.66, 7.25, 37.69], [1.65, 2.42, 37.69], [1.65, 3.95, 37.56], [4.44, 7.55, 37.42], [1.65, 4.39, 36.05], [4.44, 0.19, 35.92], [4.43, 1.73, 35.8], [4.43, 4.7, 35.79], [3.17, 7.41, 35.25], [0.14, 7.4, 35.26], [1.66, 1.96, 34.87], [1.66, 5.88, 33.52], [3.17, 3.54, 33.22], [0.15, 3.5, 33.14], [4.46, 0.79, 32.47], [4.46, 5.61, 32.5], [4.42, 4.07, 32.48], [1.68, 0.56, 31.99], [4.37, 3.47, 31.05], [1.7, 7.7, 30.59], [1.85, 6.18, 30.66], [1.63, 3.25, 30.74], [2.85, 0.57, 29.75], [0.43, 0.34, 29.8], [4.42, 5.8, 29.55]], "relaxed_positions_A": [[0.04, 1.83, 7.01], [2.74, 5.72, 7.01], [4.11, 3.58, 7.63], [4.24, 7.48, 7.63], [2.84, 1.55, 7.33], [5.5, 5.45, 7.33], [1.31, 1.71, 8.44], [1.47, 5.61, 8.44], [0.97, 7.57, 8.53], [1.81, 3.67, 8.54], [3.23, 6.16, 9.46], [5.11, 2.25, 9.46], [2.34, 1.47, 10.17], [0.44, 5.38, 10.17], [4.64, 0.03, 11.06], [3.71, 3.93, 11.07], [4.27, 5.82, 11.08], [4.07, 1.92, 11.08], [2.84, 6.1, 12.34], [5.51, 2.2, 12.34], [1.51, 4.0, 12.39], [1.27, 0.1, 12.39], [5.47, 5.78, 12.69], [2.87, 1.88, 12.69], [0.09, 0.25, 14.44], [2.69, 4.15, 14.44], [4.05, 2.03, 14.73], [4.29, 5.93, 14.73], [2.73, 7.74, 14.78], [0.06, 3.84, 14.78], [1.3, 0.18, 16.04], [1.48, 4.08, 16.04], [0.92, 6.01, 16.05], [1.86, 2.11, 16.05], [3.25, 4.61, 16.89], [5.09, 0.71, 16.89], [2.31, 7.71, 17.7], [0.47, 3.81, 17.7], [4.64, 6.32, 18.54], [3.7, 2.42, 18.54], [4.26, 4.35, 18.55], [4.08, 0.45, 18.55], [2.84, 4.59, 19.81], [5.51, 0.69, 19.81], [1.51, 2.49, 19.86], [1.27, 6.39, 19.86], [5.47, 4.27, 20.15], [2.87, 0.37, 20.15], [0.09, 6.54, 21.9], [2.69, 2.64, 21.9], [4.05, 0.52, 22.2], [4.29, 4.42, 22.2], [2.73, 6.23, 22.25], [0.06, 2.33, 22.25], [1.29, 6.49, 23.48], [1.48, 2.54, 23.55], [0.91, 4.51, 23.63], [1.84, 0.6, 23.5], [3.14, 3.01, 24.53], [5.1, 6.95, 24.38], [2.43, 6.21, 25.04], [0.42, 2.28, 25.15], [4.56, 4.67, 26.04], [3.72, 0.79, 26.22], [4.28, 2.7, 26.25], [4.14, 6.66, 26.1], [2.77, 2.96, 27.4], [0.16, 6.77, 27.15], [1.59, 0.83, 27.57], [1.4, 4.65, 26.55], [5.56, 2.68, 27.64], [2.9, 6.37, 27.56], [4.43, 2.38, 48.89], [2.93, 4.41, 48.17], [0.36, 4.42, 48.18], [1.65, 7.03, 47.95], [1.63, 2.26, 47.74], [1.64, 3.81, 47.57], [4.42, 7.71, 47.79], [1.64, 4.22, 46.06], [4.42, 0.2, 46.27], [4.42, 1.74, 46.04], [4.42, 4.7, 45.85], [3.16, 7.33, 45.65], [0.12, 7.33, 45.64], [1.64, 1.83, 44.97], [1.65, 5.83, 43.67], [3.16, 3.47, 43.22], [0.13, 3.47, 43.23], [4.43, 0.76, 42.7], [4.43, 5.6, 42.69], [4.42, 4.06, 42.56], [1.64, 0.47, 42.42], [4.42, 3.62, 41.06], [1.64, 0.03, 40.92], [1.64, 6.29, 40.8], [1.64, 3.32, 40.79], [2.91, 0.62, 40.26], [0.37, 0.61, 40.26], [4.42, 6.06, 39.82], [4.42, 2.15, 38.57], [2.91, 4.5, 38.12], [0.37, 4.51, 38.12], [1.65, 7.22, 37.59], [1.64, 2.38, 37.59], [1.64, 3.92, 37.46], [4.43, 7.52, 37.32], [1.64, 4.35, 35.96], [4.43, 0.16, 35.82], [4.42, 1.69, 35.7], [4.42, 4.66, 35.69], [3.16, 7.37, 35.16], [0.13, 7.36, 35.16], [1.65, 1.91, 34.76], [1.65, 5.85, 33.44], [3.17, 3.5, 33.19], [0.15, 3.44, 33.05], [4.46, 0.82, 32.35], [4.44, 5.56, 32.46], [4.41, 4.02, 32.42], [1.69, 0.64, 31.98], [4.31, 3.41, 31.0], [1.71, 7.75, 30.59], [1.86, 6.24, 30.68], [1.6, 3.28, 30.63], [2.86, 0.6, 29.74], [0.44, 0.4, 29.81], [4.4, 5.85, 29.52]], "largest_force_eV_per_A": 0.053}, "run_times": ["structure search with the learned potential PET-MAD and D3 (128 atoms): 521 s on 16 vCPUs (AMD EPYC).", "r²SCAN+rVV10 potentials and edges of a bulk crystal in our DFT code, 2 runs (24 to 28 atoms): 8 to 10 s each on 16 vCPUs (AMD EPYC).", "HSE06 band edges of a bulk crystal in our DFT code, 2 runs (24 to 28 atoms): 10 to 14 s each on 60 vCPUs (AMD EPYC).", "r²SCAN+rVV10 relaxation of a slab in our DFT code, 3 runs (56 to 128 atoms): 59 to 507 s each on 16 vCPUs (Intel Xeon).", "r²SCAN+rVV10 single point of a slab in our DFT code, 3 runs (56 to 128 atoms): 38 to 166 s each on 16 vCPUs (Intel Xeon)."]}